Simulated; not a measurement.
{"material": "Cmcm YGe₃(001) on Fm-3m SrF₂(111)", "family": "metals on semiconductors and insulators", "design": {"substrate": "SrF2", "film": "YGe3", "fit": 1}, "method": "One abrupt interface between two stoichiometric slabs in vacuum, at 0 K, with the film strained to the substrate. Indices are on the axes of each space group's standard setting. Each crystal was relaxed beforehand in r²SCAN+rVV10 in VASP. The learned potential PET-MAD ranked its faces and endings, and with D3 chose the arrangement, and but for magnetic metals and some other magnets set the film's thinning and inner displacements and each slab's far face, which DFT holds as they are. r²SCAN+rVV10 in our DFT code (PAW, 480 eV, dipole correction) relaxed up to 6 Å on each side of the interface, and the same atoms of each slab alone, for up to three pairs of endings. The values are those of the pair with the highest work of separation less the cost of its two cuts, which is the potential's less what the bare slabs gain in DFT. Band edges are those of the unstrained bulk crystals in HSE06, plus any spin–orbit shift from r²SCAN in VASP, lined up by the atoms' potentials in each slab's middle, and followed to the interface along any field there.", "check_against_measurements": {"summary": "The barriers were compared with published measurements on 249 pairs, whatever face was measured and with a pair's two barriers related by its measured gap, and were 0.45 eV off for electrons and 0.53 for holes (root mean square), with the largest misses on wide gaps. Their differences between two substrates under one metal beat predicting none, though for electrons only narrowly without the gaps of over 5 eV, but those between two metals on one substrate didn't: they were 0.44 eV off against 0.38, though 70% of those measured at 0.2 eV or more had the right sign. The works were compared with those of 62 pairs, mostly from liquid drops on ceramics or glass and then raised by 28% (the median by which the solid metals' calculated surface energies exceed their liquids' measured surface tensions), and were 0.76 J/m² too high on average, most of all on nitrides, SiC and diamond, and their differences were worse than predicting none (1.04 against 0.54 J/m²). The dipole is unchecked. Where two metals' barriers were calculated to differ by 0.65 eV or more, the measured difference was typically a third of that, so a ranking of metals is the calculation's, and may not hold in real contacts. The 25 electron barriers that were calculated at 0.6 eV or less, with 1.5 eV or more for holes, were 0.5 eV too low on average. About a fifth of the library was added after this comparison: most of its magnets, ordered alloys and semimetals, every crystal of over 24 atoms, and those with Pr, Nd or a noble gas. Eleven electron barriers with those metals, seven of them Cr's, were then 0.77 eV off, or 0.43 without Cr on BN, which was 2.2 eV too low. Three more were stopped unfinished.", "properties": {"electron barrier": {"bar": "missed, with an error in a change of substrate of 0.63 eV, against a bar of 0.40 and 1.31 for predicting no change", "least_change_taken_as_resolved": "0.65 eV"}, "hole barrier": {"bar": "missed, with an error in a change of substrate of 0.80 eV, against a bar of 0.40 and 1.71 for predicting no change", "least_change_taken_as_resolved": "0.8 eV"}}, "failed": {"a barrier's change between two metals on one substrate": "an error of 0.44 eV, against a bar of 0.40 and 0.38 for predicting no change", "work of separation": "an error in a change of 1.04 J/m², against a bar of 0.45 and 0.54 for predicting no change"}}, "known_limit": "Against measurements of liquid metals on crystals with a gap, this method's works of separation did worse than predicting no change. They are those of ideal, clean faces, and can be many times the measured ones, above all on diamond, SiC and nitrides. Our DFT code often warns that a k-mesh, which is shifted off Γ, lacks the crystal's symmetry. For 107 bulk crystals with that warning, the HSE06 gaps were within 0.1 eV of VASP's. Its effect on the slabs is untested.", "warnings": ["Nothing tests how far the two crystals would react in time, or whether this interface could be grown. Other faces, endings or oxygen contents can give very different values."], "substrate": {"formula": "SrF2", "space_group": "Fm-3m", "lattice_lengths_A": [5.774, 5.774, 5.774], "face": "(111)", "cells_in_the_ending": 1, "outer_planes_before_relaxing": "F, Sr at 0.8 Å, F at 1.7 Å", "on_the_relaxed_bare_face": "each element's outermost atom lies at a depth of 0.0 Å for F and 0.8 Å for Sr", "hse06_gap_eV": 9.07, "r2scan_rvv10_gap_without_spin_orbit_coupling_eV": 7.5, "spin_orbit_coupling_included": true, "bare_ionisation_energy_eV": 9.4, "bare_electron_affinity_eV": 0.32}, "film": {"formula": "YGe3", "space_group": "Cmcm", "lattice_lengths_A": [3.998, 21.045, 3.886], "face": "(001)", "cells_in_the_ending": 1, "outer_planes_before_relaxing": "YGe₃, YGe₃ at 1.9 Å", "on_the_relaxed_bare_face": "each element's outermost atom lies at a depth of 0.0 Å for Ge and 0.1 Å for Y", "note": "The lattice lengths are the unstrained crystal's, and the bare levels the strained film's.", "bare_work_function_eV": 4.15}, "fit": "1 cell of YGe₃(001) on 3 of SrF₂(111), with [100] along [10-1], in 43.3 Å² and 78 atoms; the film is strained by +2.1% and +0.8% in the plane and −0.7% along its normal", "values": {"electron_barrier_eV": 3.14, "hole_barrier_eV": 5.93, "work_of_separation_J_per_m2": 0.69, "shortest_distance_across_A": 2.21, "interface_dipole_eV": 0.68}, "standard_errors": {}, "definitions": {"electron_barrier_eV": "The substrate's conduction edge less the Fermi level.", "hole_barrier_eV": "The Fermi level less the substrate's valence edge.", "work_of_separation_J_per_m2": "The energy to part the interface into two relaxed slabs, with the film still strained.", "shortest_distance_across_A": "The shortest distance between an atom of the substrate and one of the film.", "interface_dipole_eV": "How far joining raises the film's levels against the substrate's, from where a common vacuum level puts them."}, "search": ["the learned potential PET-MAD, with D3's dispersion, relaxed 32 placings, and has a work of separation of 0.75 J/m² for this one", "SrF₂ ends, before relaxing and in one cell of its face, in F, Sr at 0.8 Å, F at 1.7 Å", "YGe₃ ends, before relaxing and in one cell of its face, in YGe₃, YGe₃ at 1.9 Å"], "other_endings": [], "bonding": "shortest distance across 2.21 Å (Y–F, the film's atom first); contacts within 1.17 times their covalent radii and 0.7 Å of both atoms' shortest: Y–F 2.3 per nm² at 2.21 Å, Ge–Sr 2.3 per nm² at 3.46 Å", "structure": {"cell_A": [[4.083, 0.0, 0.0], [-2.041, 10.607, 0.0], [0.0, 0.0, 44.8]], "symbols": "F Sr F F Sr F F Sr F F Sr F F Sr F F Sr F F Sr F F Sr F F Sr F F Sr F F Sr F F Sr F F Sr F F Sr F F Sr F F Sr F F Sr F F Sr F Y Ge Ge Ge Y Ge Ge Ge Y Ge Ge Ge Y Ge Ge Ge Y Ge Ge Ge Y Ge Ge Ge", "substrate_atoms": 54, "positions_from_the_learned_potential_A": [[0.0, 0.0, 6.99], [2.04, 1.18, 7.81], [0.0, 2.36, 8.65], [2.04, 1.18, 10.29], [-0.0, 2.36, 11.13], [0.0, 0.0, 11.96], [0.0, 2.36, 13.63], [0.0, 0.0, 14.46], [2.04, 1.18, 15.3], [0.0, 0.0, 16.96], [2.04, 1.18, 17.8], [0.0, 2.36, 18.63], [2.04, 1.18, 20.3], [-0.0, 2.36, 21.11], [-0.0, 0.03, 21.98], [0.01, 2.45, 23.66], [2.04, 10.6, 24.44], [2.04, 1.14, 25.15], [2.05, 3.54, 6.99], [0.0, 4.71, 7.81], [2.05, 5.89, 8.65], [0.0, 4.72, 10.29], [2.04, 5.89, 11.13], [2.04, 3.54, 11.96], [2.04, 5.89, 13.63], [2.04, 3.54, 14.46], [0.0, 4.71, 15.3], [2.04, 3.54, 16.96], [0.0, 4.71, 17.8], [2.04, 5.89, 18.63], [0.0, 4.71, 20.3], [2.04, 5.88, 21.11], [2.04, 3.52, 21.98], [2.04, 5.8, 23.67], [2.05, 3.47, 24.46], [0.02, 4.81, 25.59], [0.0, 7.07, 6.99], [2.04, 8.25, 7.81], [0.0, 9.43, 8.65], [2.04, 8.25, 10.29], [-0.0, 9.43, 11.13], [-0.0, 7.07, 11.96], [0.0, 9.43, 13.63], [-0.0, 7.07, 14.46], [2.04, 8.25, 15.3], [-0.0, 7.07, 16.96], [2.04, 8.25, 17.8], [0.0, 9.43, 18.63], [2.04, 8.25, 20.3], [-0.0, 9.44, 21.1], [-0.0, 7.05, 21.97], [-0.01, 9.43, 23.56], [-0.01, 7.14, 24.39], [2.03, 8.24, 25.08], [0.04, 1.48, 37.6], [2.07, 3.66, 37.81], [0.04, 9.89, 37.48], [0.03, 7.48, 37.34], [0.03, 4.92, 35.82], [2.08, 2.43, 35.67], [2.07, 7.17, 35.65], [2.09, 9.66, 35.79], [0.03, 1.38, 33.74], [2.07, 3.96, 33.73], [0.03, 9.73, 33.58], [0.04, 7.25, 33.69], [0.02, 4.92, 31.81], [2.07, 2.34, 31.81], [2.03, 7.18, 31.88], [2.13, 9.67, 31.83], [0.01, 1.41, 29.72], [2.07, 3.93, 29.89], [-0.04, 9.75, 29.73], [0.18, 7.25, 29.75], [0.04, 4.78, 27.79], [2.07, 2.61, 27.82], [2.17, 7.03, 28.11], [2.03, 9.48, 28.08]], "relaxed_positions_A": [[0.0, 0.0, 6.99], [2.04, 1.18, 7.81], [0.0, 2.36, 8.65], [2.04, 1.18, 10.29], [-0.0, 2.36, 11.13], [0.0, 0.0, 11.96], [0.0, 2.36, 13.63], [0.0, 0.0, 14.46], [2.04, 1.18, 15.3], [0.0, 0.0, 16.96], [2.04, 1.18, 17.8], [0.0, 2.36, 18.63], [2.04, 1.18, 20.3], [0.0, 2.36, 21.13], [0.0, 0.04, 21.96], [0.0, 2.49, 23.64], [2.04, 10.62, 24.45], [2.04, 1.15, 25.04], [2.05, 3.54, 6.99], [0.0, 4.71, 7.81], [2.05, 5.89, 8.65], [0.0, 4.72, 10.29], [2.04, 5.89, 11.13], [2.04, 3.54, 11.96], [2.04, 5.89, 13.63], [2.04, 3.54, 14.46], [0.0, 4.71, 15.3], [2.04, 3.54, 16.96], [0.0, 4.71, 17.8], [2.04, 5.89, 18.63], [0.0, 4.71, 20.3], [2.04, 5.88, 21.13], [2.04, 3.53, 21.97], [2.04, 5.81, 23.65], [2.05, 3.49, 24.48], [0.01, 4.82, 25.57], [0.0, 7.07, 6.99], [2.04, 8.25, 7.81], [0.0, 9.43, 8.65], [2.04, 8.25, 10.29], [-0.0, 9.43, 11.13], [0.0, 7.07, 11.96], [0.0, 9.43, 13.63], [0.0, 7.07, 14.46], [2.04, 8.25, 15.3], [0.0, 7.07, 16.96], [2.04, 8.25, 17.8], [0.0, 9.43, 18.63], [2.04, 8.25, 20.3], [0.0, 9.44, 21.12], [0.0, 7.05, 21.97], [0.0, 9.43, 23.55], [-0.0, 7.14, 24.41], [2.04, 8.26, 25.01], [0.03, 1.42, 37.59], [2.07, 3.61, 37.79], [0.04, 9.83, 37.47], [0.03, 7.42, 37.33], [0.03, 4.86, 35.81], [2.07, 2.38, 35.66], [2.06, 7.11, 35.63], [2.08, 9.6, 35.78], [0.03, 1.33, 33.73], [2.07, 3.91, 33.72], [0.03, 9.68, 33.57], [0.03, 7.19, 33.68], [0.03, 4.89, 31.81], [2.07, 2.3, 31.78], [2.06, 7.16, 31.87], [2.07, 9.62, 31.81], [0.02, 1.34, 29.73], [2.07, 3.9, 29.87], [0.03, 9.74, 29.68], [0.03, 7.25, 29.75], [0.02, 4.75, 27.78], [2.06, 2.56, 27.81], [2.07, 7.0, 28.1], [2.08, 9.43, 28.03]], "largest_force_eV_per_A": 0.039}, "run_times": ["structure search with the learned potential PET-MAD and D3 (78 atoms): 153 s on 16 vCPUs (Intel Xeon).", "r²SCAN+rVV10 potentials and edges of a bulk crystal in our DFT code (3 atoms): 8 s on 16 vCPUs (Intel Xeon).", "HSE06 band edges of a bulk crystal in our DFT code (3 atoms): 9 s on 16 vCPUs (Intel Xeon).", "r²SCAN+rVV10 relaxation of a slab in our DFT code, 3 runs (24 to 78 atoms): 44 to 164 s each on 16 vCPUs (Intel Xeon).", "r²SCAN+rVV10 single point of a slab in our DFT code, 3 runs (24 to 78 atoms): 30 to 249 s each on 16 vCPUs (Intel Xeon)."]}